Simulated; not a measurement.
{"formula": "Sr2Ir3Al9", "space_group": "Cmcm", "property": "Bader charges", "method": {"name": "r²SCAN, with Bader's analysis of the density", "program": "our DFT code", "known_error": "In our tests on over 100 crystals, our DFT code's and VASP's mean charges of an element differed by 0.01 e in the median, and by about 0.3 e at most, in perchlorates, where our DFT code's match a calculation with all the electrons."}, "notes": ["Sites are numbered by element in the order of the structure's list, and are given only where an element's atoms differ by 0.05 e or more.", "A Bader charge is not an oxidation state: in a salt it's usually smaller, and in an alloy it also counts how the atoms share the space.", "Our own script averages the atoms' charges, and gives any maximum of the density on a bond between two like atoms of a non-metal or metalloid to those atoms.", "Electrons between the atoms, as in an electride, count as an atom's unless the density has a maximum there.", "The values leave out spin–orbit coupling."], "structure": {"cell": {"a": 13.148, "b": 7.753, "c": 9.725}, "sites": [["Sr", "8g", 0.1524, 0.1806, 0.25], ["Ir", "4a", 0, 0, 0], ["Ir", "8e", 0.3325, 0, 0], ["Al", "4c", 0, 0.8729, 0.25], ["Al", "8f", 0, 0.3309, -0.0005], ["Al", "8g", 0.1119, 0.5779, 0.25], ["Al", "16h", 0.1701, 0.1621, 0.5703]], "relaxed_in": "r²SCAN", "starting_structure": "a guess, made by putting other elements into another crystal's structure, and relaxing or resizing it with learned potentials"}, "values": {"mean_charges_e": {"Sr": 1.26, "Ir": -4.78, "Al": 1.31}, "charges_of_unlike_sites_e": {"Ir1": -4.85, "Ir2": -4.74, "Al1": 0.68, "Al2": 1.77, "Al3": 0.94, "Al4": 1.43}, "mean_basin_volumes_Å3": {"Sr": 17.4, "Ir": 39.7, "Al": 10.4}}, "ground_state": {"method": "r²SCAN", "program": "our DFT code", "energy_above_hull_meV_per_atom": 0, "magnetic_order": "none"}, "run_times": {"this_property": ["Our DFT code, r²SCAN single point with Bader charges (28 atoms, 180 k-points): 31 s on 16 vCPUs (AMD EPYC)."]}}